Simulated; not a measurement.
{"series": "Adsorption of MoCl5 on layered materials", "what_changes": "the material", "about": "These values are gathered from the members' own records, and the series may have further members that aren't given here. A pair of members is compared in the methods that have both. The methods disagree on it if two put it in opposite orders, each by more than any stated margin, and it's otherwise too close to tell if one is within that margin. Signs are counted likewise. A percentage is null where the mean size is within the margin. Agreement between methods doesn't show that they're right.", "quantities": [{"quantity": "adsorption energy, in eV", "methods_and_checks": ["Plane-wave PAW DFT, with one adsorbate in a periodic slab's cell. A learned potential proposed the poses, r²SCAN+rVV10 relaxed the best, and the other functionals took its lowest structure, which they relaxed again on metals and left as it was elsewhere, so another form may be lower in them. Each value is for the lowest structure found in which the adsorbate stays whole, counted from the clean slab and the free adsorbate, and is negative for binding. A member that reacted in every start, or in effect in its lowest structure, is missing. Reactions weren't searched for and no barrier was calculated, so a member with no remark on a lower product may be only metastable too. Members can also differ in their cell, as each one's coverage shows, and unlike surfaces in their slab's thickness and in how fully they're ended."], "members": [{"member": "a free sheet of graphene", "note": "0.8 per nm²; no bond to the surface; its class is unchecked against measurements", "r²SCAN+rVV10": -0.72, "rev-vdW-DF2": -0.65, "RPBE-D3": -0.71}, {"member": "a free monolayer of h-BN", "note": "0.7 per nm²; no bond to the surface; its class is unchecked against measurements", "r²SCAN+rVV10": -0.5, "rev-vdW-DF2": -0.46, "RPBE-D3": -0.47, "HSE06-D3": -0.62, "ωB97M-V": -0.62}, {"member": "a free monolayer of MoS₂", "note": "0.7 per nm²; no bond to the surface; its class is unchecked against measurements", "r²SCAN+rVV10": -0.49, "rev-vdW-DF2": -0.48, "RPBE-D3": -0.57, "HSE06-D3": -0.8, "ωB97M-V": -0.56}, {"member": "a free monolayer of WS₂", "note": "0.7 per nm²; no bond to the surface; its class is unchecked against measurements; its own record has a doubt", "r²SCAN+rVV10": -0.5, "rev-vdW-DF2": -0.48, "RPBE-D3": -0.6, "HSE06-D3": -0.84}, {"member": "a free monolayer of WSe₂", "note": "0.7 per nm²; no bond to the surface; its class is unchecked against measurements; its own record has a doubt", "r²SCAN+rVV10": -0.57, "rev-vdW-DF2": -0.54, "RPBE-D3": -0.74, "HSE06-D3": -0.88}], "agreement": {"margin": 0.05, "all methods": {"on_each_member's_sign": {"agree": 5, "disagree": 0}, "on_each_pair's_order": {"agree": 5, "disagree": 1, "too_close_to_tell": 4}}, "rev-vdW-DF2 against r²SCAN+rVV10": {"on_each_member's_sign": {"agree": 5, "disagree": 0}, "on_each_pair's_order": {"agree": 7, "disagree": 0, "too_close_to_tell": 3}, "mean_difference": 0.034, "mean_absolute_difference_as_percent_of_the_mean_size": 6.1, "mean_absolute_difference_in_changes_between_members_as_percent_of_their_mean_size": 26.4}, "RPBE-D3 against r²SCAN+rVV10": {"on_each_member's_sign": {"agree": 5, "disagree": 0}, "on_each_pair's_order": {"agree": 6, "disagree": 0, "too_close_to_tell": 4}, "mean_difference": -0.062, "mean_absolute_difference_as_percent_of_the_mean_size": 14.0, "mean_absolute_difference_in_changes_between_members_as_percent_of_their_mean_size": 96.2}, "HSE06-D3 against r²SCAN+rVV10": {"on_each_member's_sign": {"agree": 4, "disagree": 0}, "on_each_pair's_order": {"agree": 2, "disagree": 0, "too_close_to_tell": 4}, "mean_difference": -0.27, "mean_absolute_difference_as_percent_of_the_mean_size": 52.4, "mean_absolute_difference_in_changes_between_members_as_percent_of_their_mean_size": null}, "ωB97M-V against r²SCAN+rVV10": {"on_each_member's_sign": {"agree": 2, "disagree": 0}, "on_each_pair's_order": {"agree": 0, "disagree": 0, "too_close_to_tell": 1}, "mean_difference": -0.095, "mean_absolute_difference_as_percent_of_the_mean_size": 19.2, "mean_absolute_difference_in_changes_between_members_as_percent_of_their_mean_size": null}}}]}